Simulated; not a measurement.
{"material": "R-3m LaCuO₂(01-12) on P-4m2 InGaSb₂(001) [zincblende (100)]", "family": "junctions of semiconductors and insulators", "design": {"substrate": "InGaSb2", "film": "LaCuO2", "fit": 1}, "method": "One abrupt interface between two stoichiometric slabs in vacuum, at 0 K, with the film strained to the substrate. Indices are on the axes of each space group's standard setting. Each crystal was relaxed beforehand in r²SCAN+rVV10 in VASP. The learned potential PET-MAD ranked its faces and endings, and with D3 chose the arrangement, and but for magnetic metals and some other magnets set the film's thinning and inner displacements and each slab's far face, which DFT holds as they are. r²SCAN+rVV10 in our DFT code (PAW, 480 eV, dipole correction) relaxed up to 6 Å on each side of the interface, and the same atoms of each slab alone, for up to three pairs of endings. The values are those of the pair with the highest work of separation less the cost of its two cuts, which is the potential's less what the bare slabs gain in DFT. Band edges are those of the unstrained bulk crystals in HSE06, plus any spin–orbit shift from r²SCAN in VASP, lined up by the atoms' potentials in each slab's middle, and followed to the interface along any field there.", "check_against_measurements": {"summary": "The valence offsets were compared with published measurements on 103 pairs, whatever face was measured, and the conduction offsets on 40, many of them derived from measured gaps. They were 0.91 and 0.93 eV off (root mean square). Half of the valence offsets were within 0.38 eV, but 19 missed by over 1 eV, and the worst by 3.9 eV. Sorted afterwards, those with a face that is said to be made neutral by a partly filled plane, or with a warning of a field, did no better than predicting no change, and those with a gap of over 6 eV were about 1.2 eV off. The work and the dipole are unchecked. About a fifth of the library was added after this comparison: most of its magnets, ordered alloys and semimetals, every crystal of over 24 atoms, and those with Pr, Nd or a noble gas.", "properties": {"valence offset": {"bar": "missed, with a mean error in a change of 0.92 eV, against a bar of 0.35 and 1.76 for predicting no change", "least_change_taken_as_resolved": "0.95 eV"}, "conduction offset": {"bar": "missed, with a mean error in a change of 0.70 eV, against a bar of 0.35 and 1.42 for predicting no change", "least_change_taken_as_resolved": "0.95 eV"}}}, "warnings": ["Under this face, InGaSb₂'s ordered cell has planes with unlike shares of In and Ga, where a random alloy's are alike. So its bare levels and the values belong to this ordering and ending, and needn't be the alloy's.", "InGaSb₂ is a small ordered cell, which stands for a crystal whose mixed atoms are usually disordered. Its gap and band edges may differ from a random one's by a few tenths of an eV.", "Nothing tests how far the two crystals would react in time, or whether this interface could be grown. Other faces, endings or oxygen contents can give very different values."], "caution": "Some of these results are doubtful; see the notes after them.", "substrate": {"formula": "InGaSb2", "space_group": "P-4m2", "lattice_lengths_A": [4.445, 4.445, 6.388], "face": "(001)", "cells_in_the_ending": 2, "outer_planes_before_relaxing": "Ga, Sb₂ at 1.5 Å", "on_the_relaxed_bare_face": "each element's outermost atom lies at a depth of 0.0 Å for Sb, 0.0 Å for Ga and 1.8 Å for In", "hse06_gap_eV": 0.11, "r2scan_rvv10_gap_without_spin_orbit_coupling_eV": 0.06, "spin_orbit_coupling_included": true, "bare_ionisation_energy_eV": 4.37, "bare_electron_affinity_eV": 4.26}, "film": {"formula": "LaCuO2", "space_group": "R-3m", "lattice_lengths_A": [3.832, 3.832, 16.906], "face": "(01-12)", "cells_in_the_ending": 1, "outer_planes_before_relaxing": "O, LaCu at 0.7 Å, O at 1.3 Å", "on_the_relaxed_bare_face": "each element's outermost atom lies at a depth of 0.0 Å for O, 0.4 Å for La and 0.5 Å for Cu", "note": "The lattice lengths are the unstrained crystal's, and the bare levels the strained film's.", "hse06_gap_eV": 3.82, "r2scan_rvv10_gap_without_spin_orbit_coupling_eV": 2.72, "spin_orbit_coupling_included": true, "bare_ionisation_energy_eV": 5.2, "bare_electron_affinity_eV": 1.38}, "fit": "5 cells of LaCuO₂(01-12) on 6 of InGaSb₂(001), with [01-1-1] along [110], in 118.5 Å² and 216 atoms; the film is strained by +3.8% and −1.6% in the plane and −1.6% along its normal", "values": {"valence_offset_eV": -2.53, "conduction_offset_eV": 1.17, "work_of_separation_J_per_m2": 0.78, "shortest_distance_across_A": 1.93, "interface_dipole_eV": -1.7, "alignment": "straddling (type I), with the lower conduction edge in InGaSb₂ and the higher valence edge in InGaSb₂"}, "standard_errors": {}, "definitions": {"valence_offset_eV": "The film's valence edge less the substrate's.", "conduction_offset_eV": "The film's conduction edge less the substrate's.", "work_of_separation_J_per_m2": "The energy to part the interface into two relaxed slabs, with the film still strained.", "shortest_distance_across_A": "The shortest distance between an atom of the substrate and one of the film.", "interface_dipole_eV": "How far joining raises the film's levels against the substrate's, from where a common vacuum level puts them."}, "search": ["the learned potential PET-MAD, with D3's dispersion, relaxed 32 placings of 2 pairs of endings, and has a work of separation of 0.83 J/m² for this one", "InGaSb₂(001) is made neutral by a partly filled outer plane, and ends, before relaxing and in 2 cells of its face, in Ga, Sb₂ at 1.5 Å", "LaCuO₂ ends, before relaxing and in one cell of its face, in O, LaCu at 0.7 Å, O at 1.3 Å", "InGaSb₂'s indices are on its ordered cell's axes, and its (001) is the (100) face of its parent zincblende"], "other_endings": ["in the same DFT with InGaSb₂ ending in In, Sb₂ at 1.7 Å, which ranks 0.06 J/m² behind: valence offset −2.41 eV, conduction offset +1.29 eV, dipole −1.33 eV and work of separation 0.75 J/m², with a bare ionisation energy of 4.11 eV for InGaSb₂ and O–In nearest across (its joined cell's furthest atom, of In, moved 0.98 Å; less sure, for a rearranged bare slab)"], "bonding": "shortest distance across 1.93 Å (O–Ga, the film's atom first); contacts within 1.17 times their covalent radii and 0.7 Å of both atoms' shortest: O–Ga 2.5 per nm² at 1.93–1.95 Å, Cu–Sb 0.8 per nm² at 3.15 Å, La–Sb 5.1 per nm² at 3.39–3.86 Å", "structure": {"cell_A": [[4.445, 4.445, 0.0], [-13.334, 13.334, 0.0], [0.0, 0.0, 56.0]], "symbols": "Ga Sb Sb In In Sb Sb Ga Ga Sb Sb In In Sb Sb Ga Ga Sb Sb In In Sb Sb Ga Ga Sb Sb In In Sb Sb Ga Ga Sb Sb In In Sb Sb Ga Ga Sb Sb In In Sb Sb Ga Ga Sb Sb In In Sb Sb Ga Ga Sb Sb In In Sb Sb Ga Ga Sb Sb In In Sb Sb Ga Ga Sb Sb In In Sb Sb Ga Ga Sb Sb In In Sb Sb Ga Ga Sb Sb In In Sb Sb Ga O La Cu O O La Cu O O La Cu O O La Cu O O La Cu O O La Cu O O La Cu O O La Cu O O La Cu O O La Cu O O La Cu O O La Cu O O La Cu O O La Cu O O La Cu O O La Cu O O La Cu O O La Cu O O La Cu O O La Cu O O La Cu O O La Cu O O La Cu O O La Cu O O La Cu O O La Cu O O La Cu O O La Cu O O La Cu O O La Cu O", "substrate_atoms": 96, "positions_from_the_learned_potential_A": [[-2.22, 6.67, 7.41], [2.22, 4.73, 7.42], [-2.22, 4.17, 7.42], [0.0, 0.0, 9.2], [-0.0, 4.45, 9.21], [-0.0, 6.67, 10.94], [0.01, 2.23, 10.94], [-2.22, 6.67, 12.41], [-2.22, 2.22, 12.41], [2.22, 4.44, 13.89], [-2.22, 4.44, 13.89], [0.0, 0.0, 15.6], [-0.0, 4.44, 15.6], [0.0, 6.67, 17.31], [-0.0, 2.22, 17.31], [-2.22, 6.67, 18.79], [-2.22, 2.22, 18.79], [2.22, 4.44, 20.28], [-2.22, 4.44, 20.28], [0.0, 0.0, 21.99], [-0.0, 4.44, 21.99], [0.0, 6.67, 23.7], [-0.0, 2.22, 23.7], [-2.22, 6.67, 25.18], [-2.22, 2.22, 25.18], [2.22, 4.47, 26.62], [-2.21, 4.43, 26.66], [0.03, 0.09, 28.28], [0.02, 4.37, 28.35], [-0.1, 6.56, 30.11], [0.43, 2.21, 30.14], [2.43, 6.15, 30.82], [-6.67, 11.11, 7.41], [-2.22, 9.17, 7.42], [-6.66, 8.61, 7.42], [-4.44, 4.45, 9.2], [-4.44, 8.89, 9.21], [-4.45, 11.12, 10.94], [-4.44, 6.67, 10.94], [-6.67, 11.11, 12.41], [-2.22, 11.11, 12.41], [-2.22, 8.89, 13.89], [-6.67, 8.89, 13.89], [-4.44, 4.44, 15.6], [-4.44, 8.89, 15.6], [-4.44, 11.11, 17.31], [-4.44, 6.67, 17.31], [-6.67, 11.11, 18.79], [-2.22, 11.11, 18.79], [-2.22, 8.89, 20.28], [-6.67, 8.89, 20.28], [-4.44, 4.44, 21.99], [-4.44, 8.89, 21.99], [-4.44, 11.11, 23.7], [-4.44, 6.67, 23.7], [-6.67, 11.11, 25.18], [-2.22, 11.11, 25.18], [-2.16, 8.88, 26.68], [-6.69, 8.89, 26.68], [-4.37, 4.43, 28.45], [-4.43, 8.81, 28.33], [-4.76, 11.08, 29.96], [-4.22, 6.68, 30.19], [-2.31, 10.89, 30.77], [2.22, 2.22, 7.41], [-6.67, 13.62, 7.42], [-11.11, 13.06, 7.42], [-8.89, 8.89, 9.2], [-8.89, 13.34, 9.21], [-8.89, 15.56, 10.94], [-8.88, 11.11, 10.94], [-11.11, 15.56, 12.41], [-11.11, 11.11, 12.41], [-6.67, 13.33, 13.89], [-11.11, 13.33, 13.89], [-8.89, 8.89, 15.6], [-8.89, 13.33, 15.6], [-8.89, 15.56, 17.31], [-8.89, 11.11, 17.31], [-11.11, 15.56, 18.79], [-11.11, 11.11, 18.79], [-6.67, 13.33, 20.28], [-11.11, 13.33, 20.28], [-8.89, 8.89, 21.99], [-8.89, 13.33, 21.99], [-8.89, 15.56, 23.7], [-8.89, 11.11, 23.7], [-11.11, 15.56, 25.18], [-11.11, 11.11, 25.18], [-6.65, 13.35, 26.68], [-11.08, 13.32, 26.61], [-8.9, 8.99, 28.45], [-8.9, 13.22, 28.37], [-9.38, 15.59, 29.81], [-8.9, 11.17, 30.36], [-7.05, 15.71, 30.86], [-3.66, 6.39, 48.59], [-4.09, 8.62, 48.19], [-4.88, 5.17, 48.13], [-4.35, 11.04, 47.7], [-4.01, 8.71, 45.83], [-1.64, 8.41, 45.28], [-5.22, 7.5, 45.22], [-1.99, 10.73, 44.66], [-1.67, 8.37, 42.85], [-2.0, 10.72, 42.24], [-2.89, 7.17, 42.24], [-6.78, 8.63, 41.63], [-2.12, 10.6, 39.81], [-4.22, 5.84, 39.2], [-3.34, 9.39, 39.2], [-4.56, 8.19, 38.59], [-4.24, 5.81, 36.76], [-4.56, 8.16, 36.18], [-1.01, 9.05, 36.14], [-4.88, 10.52, 35.67], [-4.55, 8.24, 33.77], [-2.24, 7.75, 33.11], [-5.71, 6.97, 33.22], [-2.45, 10.16, 32.54], [-6.32, 9.06, 48.59], [-6.76, 11.29, 48.19], [-7.55, 7.84, 48.13], [-7.01, 13.7, 47.7], [-6.67, 11.37, 45.83], [-4.31, 11.08, 45.28], [-7.88, 10.17, 45.22], [-4.66, 13.4, 44.66], [-4.34, 11.04, 42.85], [-4.67, 13.39, 42.24], [-5.56, 9.83, 42.24], [-9.45, 11.3, 41.63], [-4.78, 13.26, 39.81], [-6.89, 8.5, 39.2], [-6.0, 12.06, 39.2], [-7.23, 10.85, 38.59], [-6.9, 8.51, 36.77], [-7.25, 10.84, 36.18], [-3.66, 11.73, 36.23], [-7.54, 13.19, 35.52], [-7.14, 10.81, 33.75], [-4.8, 10.63, 33.3], [-8.44, 9.63, 33.31], [-5.29, 12.86, 33.06], [-8.99, 11.72, 48.59], [-9.43, 13.96, 48.19], [-10.22, 10.5, 48.13], [-9.68, 16.37, 47.7], [-9.34, 14.04, 45.83], [-6.98, 13.74, 45.28], [-10.55, 12.84, 45.22], [-7.32, 16.07, 44.66], [-7.01, 13.71, 42.85], [-7.34, 16.06, 42.24], [-8.23, 12.5, 42.24], [-12.12, 13.96, 41.63], [-7.45, 15.93, 39.81], [-9.56, 11.17, 39.2], [-8.67, 14.72, 39.2], [-9.89, 13.52, 38.59], [-9.59, 11.21, 36.73], [-9.83, 13.59, 36.18], [-6.34, 14.42, 36.13], [-10.17, 15.94, 35.49], [-9.86, 13.69, 33.71], [-7.54, 13.06, 33.12], [-11.03, 12.39, 33.28], [-7.64, 15.49, 32.68], [-11.66, 14.39, 48.59], [1.24, 3.29, 48.19], [-12.88, 13.17, 48.13], [0.99, 5.7, 47.7], [1.33, 3.37, 45.83], [-9.64, 16.41, 45.28], [0.12, 2.17, 45.22], [3.34, 5.4, 44.66], [-9.67, 16.37, 42.85], [3.33, 5.39, 42.24], [-10.89, 15.17, 42.24], [-1.45, 3.3, 41.63], [3.22, 5.26, 39.81], [-12.23, 13.84, 39.2], [2.0, 4.06, 39.2], [0.77, 2.85, 38.59], [-12.18, 13.85, 36.74], [0.78, 2.84, 36.18], [-8.95, 17.12, 36.11], [0.45, 5.15, 35.56], [0.85, 2.78, 33.75], [-10.2, 15.94, 33.12], [-0.46, 1.67, 33.11], [2.62, 5.04, 32.4], [-0.99, 3.72, 48.59], [-1.43, 5.96, 48.19], [-2.22, 2.5, 48.13], [-1.68, 8.37, 47.7], [-1.34, 6.04, 45.83], [1.03, 5.74, 45.28], [-2.55, 4.84, 45.22], [0.68, 8.07, 44.66], [0.99, 5.71, 42.85], [0.66, 8.06, 42.24], [-0.23, 4.5, 42.24], [-4.12, 5.96, 41.63], [0.55, 7.93, 39.81], [-1.56, 3.17, 39.2], [-0.67, 6.72, 39.2], [-1.89, 5.52, 38.59], [-1.56, 3.16, 36.74], [-1.89, 5.54, 36.19], [1.67, 6.39, 36.14], [-2.25, 7.86, 35.54], [-1.99, 5.47, 33.74], [0.28, 5.12, 33.19], [-3.22, 4.18, 33.52], [-0.02, 7.37, 33.35]], "relaxed_positions_A": [[-2.22, 6.67, 7.41], [2.22, 4.73, 7.42], [-2.22, 4.17, 7.42], [0.0, 0.0, 9.2], [0.0, 4.45, 9.21], [-0.0, 6.67, 10.94], [0.01, 2.23, 10.94], [-2.22, 6.67, 12.41], [-2.22, 2.22, 12.41], [2.22, 4.44, 13.89], [-2.22, 4.44, 13.89], [0.0, 0.0, 15.6], [0.0, 4.44, 15.6], [0.0, 6.67, 17.31], [0.0, 2.22, 17.31], [-2.22, 6.67, 18.79], [-2.22, 2.22, 18.79], [2.22, 4.44, 20.28], [-2.22, 4.44, 20.28], [0.0, 0.0, 21.99], [0.0, 4.44, 21.99], [0.0, 6.67, 23.7], [0.0, 2.22, 23.7], [-2.22, 6.67, 25.18], [-2.22, 2.22, 25.18], [2.21, 4.47, 26.62], [-2.21, 4.43, 26.66], [0.02, 0.09, 28.26], [0.02, 4.37, 28.35], [-0.12, 6.56, 30.12], [0.4, 2.2, 30.16], [2.4, 6.15, 30.84], [-6.67, 11.11, 7.41], [-2.22, 9.17, 7.42], [-6.66, 8.61, 7.42], [-4.44, 4.45, 9.2], [-4.44, 8.89, 9.21], [-4.45, 11.12, 10.94], [-4.44, 6.67, 10.94], [-6.67, 11.11, 12.41], [-2.22, 11.11, 12.41], [-2.22, 8.89, 13.89], [-6.67, 8.89, 13.89], [-4.44, 4.44, 15.6], [-4.44, 8.89, 15.6], [-4.44, 11.11, 17.31], [-4.44, 6.67, 17.31], [-6.67, 11.11, 18.79], [-2.22, 11.11, 18.79], [-2.22, 8.89, 20.28], [-6.67, 8.89, 20.28], [-4.44, 4.44, 21.99], [-4.44, 8.89, 21.99], [-4.44, 11.11, 23.7], [-4.44, 6.67, 23.7], [-6.67, 11.11, 25.18], [-2.22, 11.11, 25.18], [-2.16, 8.88, 26.69], [-6.69, 8.89, 26.68], [-4.38, 4.42, 28.44], [-4.43, 8.81, 28.32], [-4.79, 11.08, 29.96], [-4.24, 6.68, 30.2], [-2.33, 10.9, 30.76], [2.22, 2.22, 7.41], [-6.67, 13.62, 7.42], [-11.11, 13.06, 7.42], [-8.89, 8.89, 9.2], [-8.89, 13.34, 9.21], [-8.89, 15.56, 10.94], [-8.88, 11.11, 10.94], [-11.11, 15.56, 12.41], [-11.11, 11.11, 12.41], [-6.67, 13.33, 13.89], [-11.11, 13.33, 13.89], [-8.89, 8.89, 15.6], [-8.89, 13.33, 15.6], [-8.89, 15.56, 17.31], [-8.89, 11.11, 17.31], [-11.11, 15.56, 18.79], [-11.11, 11.11, 18.79], [-6.67, 13.33, 20.28], [-11.11, 13.33, 20.28], [-8.89, 8.89, 21.99], [-8.89, 13.33, 21.99], [-8.89, 15.56, 23.7], [-8.89, 11.11, 23.7], [-11.11, 15.56, 25.18], [-11.11, 11.11, 25.18], [-6.66, 13.35, 26.68], [-11.08, 13.32, 26.61], [-8.9, 8.99, 28.43], [-8.9, 13.21, 28.36], [-9.39, 15.58, 29.8], [-8.92, 11.16, 30.35], [-7.06, 15.74, 30.84], [-3.62, 6.43, 48.62], [-4.06, 8.66, 48.22], [-4.85, 5.21, 48.17], [-4.31, 11.07, 47.74], [-3.97, 8.75, 45.86], [-1.6, 8.45, 45.31], [-5.18, 7.54, 45.25], [-1.95, 10.77, 44.7], [-1.63, 8.41, 42.88], [-1.97, 10.76, 42.27], [-2.86, 7.2, 42.27], [-6.75, 8.67, 41.66], [-2.08, 10.64, 39.84], [-4.19, 5.87, 39.23], [-3.3, 9.43, 39.23], [-4.52, 8.22, 38.62], [-4.23, 5.82, 36.78], [-4.55, 8.16, 36.19], [-0.99, 9.07, 36.14], [-4.85, 10.54, 35.69], [-4.57, 8.23, 33.78], [-2.24, 7.75, 33.12], [-5.71, 6.95, 33.21], [-2.44, 10.15, 32.53], [-6.28, 9.1, 48.62], [-6.72, 11.33, 48.22], [-7.51, 7.87, 48.17], [-6.98, 13.74, 47.74], [-6.64, 11.41, 45.86], [-4.27, 11.12, 45.31], [-7.85, 10.21, 45.25], [-4.62, 13.44, 44.7], [-4.3, 11.08, 42.88], [-4.63, 13.43, 42.27], [-5.52, 9.87, 42.27], [-9.41, 11.33, 41.66], [-4.74, 13.3, 39.84], [-6.85, 8.54, 39.23], [-5.97, 12.1, 39.23], [-7.19, 10.89, 38.62], [-6.89, 8.53, 36.8], [-7.22, 10.85, 36.2], [-3.65, 11.75, 36.26], [-7.52, 13.21, 35.54], [-7.13, 10.79, 33.77], [-4.79, 10.63, 33.32], [-8.45, 9.62, 33.37], [-5.29, 12.87, 33.09], [-8.95, 11.76, 48.62], [-9.39, 13.99, 48.22], [-10.18, 10.54, 48.17], [-9.64, 16.41, 47.74], [-9.3, 14.08, 45.86], [-6.94, 13.78, 45.31], [-10.51, 12.88, 45.25], [-7.28, 16.1, 44.7], [-6.97, 13.75, 42.88], [-7.3, 16.09, 42.27], [-8.19, 12.54, 42.27], [-12.08, 14.0, 41.66], [-7.41, 15.97, 39.84], [-9.52, 11.21, 39.23], [-8.63, 14.76, 39.23], [-9.86, 13.56, 38.62], [-9.58, 11.22, 36.75], [-9.82, 13.6, 36.2], [-6.32, 14.45, 36.13], [-10.15, 15.96, 35.5], [-9.88, 13.68, 33.72], [-7.54, 13.06, 33.14], [-11.03, 12.38, 33.27], [-7.65, 15.49, 32.68], [-11.62, 14.43, 48.62], [1.28, 3.33, 48.22], [-12.85, 13.21, 48.17], [1.02, 5.74, 47.74], [1.36, 3.41, 45.86], [-9.6, 16.45, 45.31], [0.16, 2.21, 45.25], [3.38, 5.44, 44.7], [-9.63, 16.41, 42.88], [3.37, 5.43, 42.27], [-10.86, 15.21, 42.27], [-1.41, 3.33, 41.66], [3.26, 5.3, 39.84], [-12.19, 13.87, 39.23], [2.03, 4.09, 39.23], [0.81, 2.89, 38.62], [-12.17, 13.85, 36.77], [0.79, 2.85, 36.19], [-8.93, 17.13, 36.12], [0.48, 5.16, 35.58], [0.83, 2.76, 33.78], [-10.2, 15.94, 33.13], [-0.46, 1.63, 33.13], [2.62, 5.02, 32.42], [-0.95, 3.76, 48.62], [-1.39, 5.99, 48.22], [-2.18, 2.54, 48.17], [-1.64, 8.41, 47.74], [-1.3, 6.08, 45.86], [1.06, 5.78, 45.31], [-2.51, 4.87, 45.25], [0.72, 8.1, 44.7], [1.03, 5.75, 42.88], [0.7, 8.09, 42.27], [-0.19, 4.54, 42.27], [-4.08, 6.0, 41.66], [0.59, 7.97, 39.84], [-1.52, 3.21, 39.23], [-0.63, 6.76, 39.23], [-1.86, 5.56, 38.62], [-1.56, 3.17, 36.77], [-1.86, 5.56, 36.21], [1.68, 6.4, 36.16], [-2.23, 7.88, 35.55], [-2.0, 5.44, 33.77], [0.28, 5.11, 33.2], [-3.23, 4.17, 33.55], [-0.02, 7.36, 33.38]], "largest_force_eV_per_A": 0.075}, "notes_on_the_results": {"known_limit": "Our DFT code often warns that a k-mesh, which is shifted off Γ, lacks the crystal's symmetry. For 107 bulk crystals with that warning, the HSE06 gaps were within 0.1 eV of VASP's. Its effect on the slabs is untested. ", "warnings": ["InGaSb₂'s bare levels, and so the dipole, are those of its partly filled plane, and may be far from a real surface's. So may the line-up, where the crystals hardly bond.", "r²SCAN inverts InGaSb₂'s bands, at least with spin–orbit coupling, so its shifts are those of its p and s levels at Γ, which were told apart once beforehand. Its edges are less sure for that.", "Alone, the slab of InGaSb₂ has rearranged, moving an atom of Ga by 1.4 Å. Its bare levels are that slab's, and the work is measured against it."]}, "run_times": ["structure search with the learned potential PET-MAD and D3 (216 atoms): 383 s on 16 vCPUs (Intel Xeon).", "r²SCAN+rVV10 potentials and edges of a bulk crystal in our DFT code, 2 runs (4 atoms): 4 to 9 s each on 16 vCPUs (AMD EPYC, Intel Xeon).", "HSE06 band edges of a bulk crystal in our DFT code, 2 runs (4 atoms): 6 to 7 s each on 16 vCPUs (AMD EPYC).", "r²SCAN+rVV10 relaxation of a slab in our DFT code, 2 runs (216 atoms): 898 to 918 s each on 60 vCPUs (AMD EPYC, Intel Xeon).", "r²SCAN+rVV10 single point of a slab in our DFT code, 2 runs (216 atoms): 418 to 457 s each on 60 vCPUs (Intel Xeon).", "r²SCAN+rVV10 relaxation of a slab in our DFT code, 3 runs (96 to 120 atoms): 363 to 449 s each on 16 vCPUs (Intel Xeon).", "r²SCAN+rVV10 single point of a slab in our DFT code, 3 runs (96 to 120 atoms): 127 to 142 s each on 16 vCPUs (AMD EPYC, Intel Xeon)."]}